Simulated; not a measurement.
{"material": "Pnma PtSi(100) on P4₂/nmc HfO₂(101)", "family": "metals on semiconductors and insulators", "design": {"substrate": "HfO2 P4_2/nmc", "film": "PtSi", "fit": 1}, "method": "One abrupt interface between two stoichiometric slabs in vacuum, at 0 K, with the film strained to the substrate. Indices are on the axes of each space group's standard setting. Each crystal was relaxed beforehand in r²SCAN+rVV10 in VASP. The learned potential PET-MAD ranked its faces and endings, and with D3 chose the arrangement, and but for magnetic metals and some other magnets set the film's thinning and inner displacements and each slab's far face, which DFT holds as they are. r²SCAN+rVV10 in our DFT code (PAW, 480 eV, dipole correction) relaxed up to 6 Å on each side of the interface, and the same atoms of each slab alone, for up to three pairs of endings. The values are those of the pair with the highest work of separation less the cost of its two cuts, which is the potential's less what the bare slabs gain in DFT. Band edges are those of the unstrained bulk crystals in HSE06, plus any spin–orbit shift from r²SCAN in VASP, lined up by the atoms' potentials in each slab's middle, and followed to the interface along any field there.", "check_against_measurements": {"summary": "The barriers were compared with published measurements on 249 pairs, whatever face was measured and with a pair's two barriers related by its measured gap, and were 0.45 eV off for electrons and 0.53 for holes (root mean square), with the largest misses on wide gaps. Their differences between two substrates under one metal beat predicting none, though for electrons only narrowly without the gaps of over 5 eV, but those between two metals on one substrate didn't: they were 0.44 eV off against 0.38, though 70% of those measured at 0.2 eV or more had the right sign. The works were compared with those of 62 pairs, mostly from liquid drops on ceramics or glass and then raised by 28% (the median by which the solid metals' calculated surface energies exceed their liquids' measured surface tensions), and were 0.76 J/m² too high on average, most of all on nitrides, SiC and diamond, and their differences were worse than predicting none (1.04 against 0.54 J/m²). The dipole is unchecked. Where two metals' barriers were calculated to differ by 0.65 eV or more, the measured difference was typically a third of that, so a ranking of metals is the calculation's, and may not hold in real contacts. The 25 electron barriers that were calculated at 0.6 eV or less, with 1.5 eV or more for holes, were 0.5 eV too low on average. About a fifth of the library was added after this comparison: most of its magnets, ordered alloys and semimetals, every crystal of over 24 atoms, and those with Pr, Nd or a noble gas. Eleven electron barriers with those metals, seven of them Cr's, were then 0.77 eV off, or 0.43 without Cr on BN, which was 2.2 eV too low. Three more were stopped unfinished.", "properties": {"electron barrier": {"bar": "missed, with an error in a change of substrate of 0.63 eV, against a bar of 0.40 and 1.31 for predicting no change", "least_change_taken_as_resolved": "0.65 eV"}, "hole barrier": {"bar": "missed, with an error in a change of substrate of 0.80 eV, against a bar of 0.40 and 1.71 for predicting no change", "least_change_taken_as_resolved": "0.8 eV"}}, "failed": {"a barrier's change between two metals on one substrate": "an error of 0.44 eV, against a bar of 0.40 and 0.38 for predicting no change", "work of separation": "an error in a change of 1.04 J/m², against a bar of 0.45 and 0.54 for predicting no change"}}, "known_limit": "Against measurements of liquid metals on crystals with a gap, this method's works of separation did worse than predicting no change. They are those of ideal, clean faces, and can be many times the measured ones, above all on diamond, SiC and nitrides.", "warnings": ["Nothing tests how far the two crystals would react in time, or whether this interface could be grown. Other faces, endings or oxygen contents can give very different values."], "substrate": {"formula": "HfO2", "space_group": "P4_2/nmc", "lattice_lengths_A": [3.564, 3.564, 5.152], "face": "(101)", "cells_in_the_ending": 1, "outer_planes_before_relaxing": "O₂, Hf₂ at 0.9 Å, O₂ at 1.6 Å, O₂ at 3.1 Å", "on_the_relaxed_bare_face": "each element's outermost atom lies at a depth of 0.0 Å for O and 0.8 Å for Hf", "hse06_gap_eV": 6.3, "r2scan_rvv10_gap_without_spin_orbit_coupling_eV": 5.16, "spin_orbit_coupling_included": true, "bare_ionisation_energy_eV": 8.32, "bare_electron_affinity_eV": 2.02}, "film": {"formula": "PtSi", "space_group": "Pnma", "lattice_lengths_A": [5.611, 3.606, 5.932], "face": "(100)", "cells_in_the_ending": 1, "outer_planes_before_relaxing": "Si, Pt₂ at 1.0 Å, Si at 2.0 Å, Si at 2.8 Å", "on_the_relaxed_bare_face": "each element's outermost atom lies at a depth of 0.0 Å for Si and 0.8 Å for Pt", "note": "The lattice lengths are the unstrained crystal's, and the bare levels the strained film's.", "bare_work_function_eV": 5.11}, "fit": "2 cells of PtSi(100) on 2 of HfO₂(101), with [01-1] along [010], in 44.7 Å² and 124 atoms; the film is strained by +4.5% and −0.1% in the plane and −2.1% along its normal", "values": {"electron_barrier_eV": 2.27, "hole_barrier_eV": 4.03, "work_of_separation_J_per_m2": 1.9, "shortest_distance_across_A": 1.67, "interface_dipole_eV": 0.82}, "standard_errors": {}, "definitions": {"electron_barrier_eV": "The substrate's conduction edge less the Fermi level.", "hole_barrier_eV": "The Fermi level less the substrate's valence edge.", "work_of_separation_J_per_m2": "The energy to part the interface into two relaxed slabs, with the film still strained.", "shortest_distance_across_A": "The shortest distance between an atom of the substrate and one of the film.", "interface_dipole_eV": "How far joining raises the film's levels against the substrate's, from where a common vacuum level puts them."}, "search": ["the learned potential PET-MAD, with D3's dispersion, relaxed 32 placings, and has a work of separation of 1.87 J/m² for this one", "HfO₂ ends, before relaxing and in one cell of its face, in O₂, Hf₂ at 0.9 Å, O₂ at 1.6 Å, O₂ at 3.1 Å", "PtSi ends, before relaxing and in one cell of its face, in Si, Pt₂ at 1.0 Å, Si at 2.0 Å, Si at 2.8 Å"], "other_endings": [], "bonding": "shortest distance across 1.67 Å (Si–O, the film's atom first); contacts within 1.17 times their covalent radii and 0.7 Å of both atoms' shortest: Si–O 4.5 per nm² at 1.67–1.70 Å, Pt–Hf 9.0 per nm² at 2.89–3.52 Å", "structure": {"cell_A": [[-7.128, 0.0, 0.0], [-3.564, -6.265, 0.0], [0.0, 0.0, 48.0]], "symbols": "O O Hf Hf O O O O Hf Hf O O O O Hf Hf O O O O Hf Hf O O O O Hf Hf O O O O Hf Hf O O O O Hf Hf O O O O Hf Hf O O O O Hf Hf O O O O Hf Hf O O O O Hf Hf O O O O Hf Hf O O O O Hf Hf O O O O Hf Hf O O Si Pt Pt Si Si Pt Pt Si Si Pt Pt Si Si Pt Pt Si Si Pt Pt Si Si Pt Pt Si Si Pt Pt Si Si Pt Pt Si Si Pt Pt Si Si Pt Pt Si", "substrate_atoms": 84, "positions_from_the_learned_potential_A": [[-5.36, -0.58, 7.11], [-7.13, -4.03, 7.32], [-7.12, -1.74, 8.04], [-5.35, -4.96, 7.95], [-5.34, -2.62, 8.63], [-7.13, -6.15, 8.87], [-5.35, -4.76, 10.02], [-7.13, -2.0, 10.28], [-7.13, -5.99, 10.92], [-5.35, -2.88, 10.87], [-5.35, -0.59, 11.5], [-7.13, -4.12, 11.77], [-5.35, -2.7, 12.96], [-7.13, -6.24, 13.24], [-7.13, -3.96, 13.83], [-5.35, -0.83, 13.83], [-5.35, -4.82, 14.42], [-7.13, -2.1, 14.71], [-5.35, -0.67, 15.89], [-7.13, -4.22, 16.17], [-7.13, -1.94, 16.76], [-5.35, -5.07, 16.76], [-5.35, -2.79, 17.35], [-7.13, -0.07, 17.64], [-5.35, -4.91, 18.82], [-7.13, -2.19, 19.1], [-7.13, -6.17, 19.7], [-5.35, -3.04, 19.7], [-5.35, -0.76, 20.29], [-7.13, -4.31, 20.57], [-5.38, -2.89, 21.82], [-7.08, -0.15, 22.04], [-7.13, -4.15, 22.64], [-5.36, -1.03, 22.6], [-5.33, -5.09, 23.03], [-7.26, -2.21, 23.55], [-5.2, -0.93, 24.62], [-6.95, -4.4, 25.0], [-7.24, -2.06, 25.55], [-5.3, -5.29, 25.9], [-5.46, -2.75, 26.47], [-7.01, -0.14, 26.2], [-1.8, -0.58, 7.11], [-3.56, -4.03, 7.32], [-3.55, -1.74, 8.04], [-8.92, -4.96, 7.95], [-1.78, -2.62, 8.63], [-3.57, -6.15, 8.87], [-8.91, -4.76, 10.02], [-3.56, -2.0, 10.28], [-3.56, -5.99, 10.92], [-1.78, -2.88, 10.87], [-1.78, -0.59, 11.5], [-3.56, -4.12, 11.77], [-1.78, -2.7, 12.96], [-3.56, -6.24, 13.24], [-3.56, -3.96, 13.83], [-1.78, -0.83, 13.83], [-8.91, -4.82, 14.42], [-3.56, -2.1, 14.71], [-1.78, -0.67, 15.89], [-3.56, -4.22, 16.17], [-3.56, -1.94, 16.76], [-8.91, -5.07, 16.76], [-1.78, -2.79, 17.35], [-3.56, -0.07, 17.64], [-8.91, -4.91, 18.82], [-3.56, -2.19, 19.1], [-3.56, -6.17, 19.7], [-1.78, -3.04, 19.7], [-1.78, -0.76, 20.29], [-3.56, -4.31, 20.57], [-1.73, -2.89, 21.73], [-3.64, -0.11, 22.09], [-3.6, -4.16, 22.58], [-1.8, -0.98, 22.62], [-8.97, -4.9, 23.43], [-3.42, -2.29, 23.45], [-1.96, -0.79, 24.86], [-3.81, -4.19, 25.09], [-3.57, -2.1, 25.48], [-8.98, -5.18, 25.5], [-1.78, -3.09, 26.04], [-3.87, -0.13, 26.55], [-7.29, -4.06, 40.89], [-7.55, -1.83, 40.05], [-3.56, -2.05, 39.96], [-7.34, -6.12, 39.1], [-1.97, -3.02, 38.38], [-7.0, -2.16, 37.26], [-3.99, -1.86, 37.19], [-1.89, -0.98, 36.31], [-7.28, -4.08, 35.52], [-7.57, -1.83, 34.53], [-3.47, -2.14, 34.49], [-7.33, -6.17, 33.5], [-2.01, -3.0, 32.74], [-7.05, -2.12, 31.85], [-4.04, -1.81, 31.79], [-1.93, -0.96, 30.68], [-7.29, -4.1, 29.89], [-7.5, -1.9, 29.06], [-3.47, -2.2, 29.05], [-3.76, -0.0, 28.21], [-5.5, -0.92, 40.89], [-9.33, -4.96, 40.05], [-5.34, -5.18, 39.96], [-5.55, -2.99, 39.1], [-3.76, -6.15, 38.38], [-8.78, -5.3, 37.26], [-5.77, -4.99, 37.19], [-3.67, -4.11, 36.31], [-5.5, -0.95, 35.52], [-9.36, -4.97, 34.53], [-5.25, -5.28, 34.49], [-5.55, -3.03, 33.5], [-3.81, -6.13, 32.73], [-8.84, -5.26, 31.85], [-5.82, -4.96, 31.66], [-3.7, -4.11, 30.72], [-5.5, -0.98, 29.97], [-9.27, -5.06, 29.06], [-5.29, -5.21, 28.8], [-5.51, -2.94, 28.15]], "relaxed_positions_A": [[-5.36, -0.58, 7.11], [-7.13, -4.03, 7.32], [-7.12, -1.74, 8.04], [-5.35, -4.96, 7.95], [-5.34, -2.62, 8.63], [-7.13, -6.15, 8.87], [-5.35, -4.76, 10.02], [-7.13, -2.0, 10.28], [-7.13, -5.99, 10.92], [-5.35, -2.88, 10.87], [-5.35, -0.59, 11.5], [-7.13, -4.12, 11.77], [-5.35, -2.7, 12.96], [-7.13, -6.24, 13.24], [-7.13, -3.96, 13.83], [-5.35, -0.83, 13.83], [-5.35, -4.82, 14.42], [-7.13, -2.1, 14.71], [-5.35, -0.67, 15.89], [-7.13, -4.22, 16.17], [-7.13, -1.94, 16.76], [-5.35, -5.07, 16.76], [-5.35, -2.79, 17.35], [-7.13, -0.07, 17.64], [-5.35, -4.91, 18.82], [-7.13, -2.19, 19.1], [-7.13, -6.17, 19.7], [-5.35, -3.04, 19.7], [-5.35, -0.76, 20.29], [-7.13, -4.31, 20.57], [-5.38, -2.88, 21.8], [-7.08, -0.17, 22.02], [-7.13, -4.15, 22.67], [-5.35, -1.02, 22.62], [-5.33, -5.1, 23.0], [-7.25, -2.22, 23.55], [-5.21, -0.95, 24.63], [-6.96, -4.43, 24.93], [-7.22, -2.04, 25.56], [-5.3, -5.28, 25.87], [-5.44, -2.84, 26.39], [-7.03, -0.11, 26.16], [-1.8, -0.58, 7.11], [-3.56, -4.03, 7.32], [-3.55, -1.74, 8.04], [-8.92, -4.96, 7.95], [-1.78, -2.62, 8.63], [-3.57, -6.15, 8.87], [-8.91, -4.76, 10.02], [-3.56, -2.0, 10.28], [-3.56, -5.99, 10.92], [-1.78, -2.88, 10.87], [-1.78, -0.59, 11.5], [-3.56, -4.12, 11.77], [-1.78, -2.7, 12.96], [-3.56, -6.24, 13.24], [-3.56, -3.96, 13.83], [-1.78, -0.83, 13.83], [-8.91, -4.82, 14.42], [-3.56, -2.1, 14.71], [-1.78, -0.67, 15.89], [-3.56, -4.22, 16.17], [-3.56, -1.94, 16.76], [-8.91, -5.07, 16.76], [-1.78, -2.79, 17.35], [-3.56, -0.07, 17.64], [-8.91, -4.91, 18.82], [-3.56, -2.19, 19.1], [-3.56, -6.17, 19.7], [-1.78, -3.04, 19.7], [-1.78, -0.76, 20.29], [-3.56, -4.31, 20.57], [-1.73, -2.89, 21.73], [-3.63, -0.12, 22.06], [-3.6, -4.15, 22.6], [-1.8, -0.98, 22.64], [-8.97, -4.93, 23.39], [-3.43, -2.28, 23.44], [-1.94, -0.79, 24.82], [-3.8, -4.2, 25.0], [-3.56, -2.11, 25.47], [-8.97, -5.18, 25.51], [-1.78, -3.09, 25.96], [-3.82, -0.13, 26.47], [-7.23, -4.09, 40.83], [-7.49, -1.86, 39.99], [-3.5, -2.08, 39.91], [-7.28, -6.15, 39.04], [-1.92, -3.05, 38.33], [-6.94, -2.19, 37.21], [-3.93, -1.89, 37.13], [-1.84, -1.01, 36.25], [-7.22, -4.11, 35.47], [-7.52, -1.86, 34.48], [-3.41, -2.17, 34.44], [-7.28, -6.2, 33.44], [-1.96, -3.04, 32.68], [-7.0, -2.16, 31.8], [-3.99, -1.84, 31.74], [-1.89, -0.98, 30.61], [-7.25, -4.11, 29.88], [-7.43, -1.95, 29.01], [-3.46, -2.19, 28.98], [-3.74, -0.01, 28.14], [-5.45, -0.95, 40.83], [-9.27, -4.99, 39.99], [-5.28, -5.21, 39.91], [-5.5, -3.02, 39.04], [-3.7, -6.18, 38.33], [-8.72, -5.33, 37.21], [-5.72, -5.02, 37.13], [-3.62, -4.14, 36.25], [-5.44, -0.98, 35.47], [-9.3, -5.0, 34.48], [-5.19, -5.31, 34.44], [-5.49, -3.06, 33.44], [-3.75, -6.18, 32.68], [-8.79, -5.3, 31.8], [-5.78, -4.99, 31.63], [-3.66, -4.13, 30.64], [-5.48, -0.98, 29.93], [-9.19, -5.07, 29.0], [-5.26, -5.23, 28.75], [-5.48, -2.97, 28.08]], "largest_force_eV_per_A": 0.059}, "run_times": ["structure search with the learned potential PET-MAD and D3 (124 atoms): 276 s on 16 vCPUs (AMD EPYC).", "r²SCAN+rVV10 potentials and edges of a bulk crystal in our DFT code (6 atoms): 4 s on 16 vCPUs (AMD EPYC).", "HSE06 band edges of a bulk crystal in our DFT code (6 atoms): 7 s on 16 vCPUs (AMD EPYC).", "r²SCAN+rVV10 relaxation of a slab in our DFT code, 3 runs (40 to 124 atoms): 81 to 1,438 s each on 16 vCPUs (AMD EPYC, Intel Xeon).", "r²SCAN+rVV10 single point of a slab in our DFT code, 3 runs (40 to 124 atoms): 103 to 633 s each on 16 vCPUs (AMD EPYC, Intel Xeon)."]}